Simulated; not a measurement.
{"property": "ideal biaxial strength", "host": "SiC", "host_structure": "zinc-blende", "load": "biaxial tension in (1 1 1)", "series": ["Ideal strengths of zinc-blende SiC", "The ideal strength of zinc-blende crystals in biaxial tension in (1 1 1)"], "definition": "The crystal is stretched equally along x and y, in (1 1 1), as in a strained film. It is free along the normal, and its atoms relax. The stress is the mean of xx and yy. The x axis is along [1 -1 0]. The ideal strength is the first peak of the true stress against the engineering strain, along a path that keeps the cell's periodicity and the symmetry that the load leaves. It is an upper bound for a crystal with no defects, and real ones usually fail far below it.", "method": "r²SCAN, PBEsol and RPBE each relaxed the crystal and followed its own path, in VASP 6.6.1 (a patched build), in a cell of 2 atoms with 13,824 k-points and Gaussian smearing of 0.1 eV. All values are from plane waves to 600 eV and the PAW datasets Si and C_GW_new. Stresses were corrected for the basis's Pulay stress. An optimiser of ours relaxed whatever the load's symmetry leaves free, until what was left should change the stress by about 1% or 0.02 GPa, though a point, even the peak, can be some 6% high where the crystal is about to give way. The highest point was then nudged, within that symmetry, and relaxed again more tightly. A fall of under 2% or 0.03 GPa isn't counted as a peak. The peak is the highest calculated point, so its strain can be off by half a step, and its stress can be about 2% low. HSE06 is a single point at r²SCAN's peak, on 343 k-points. Its stress is the slope of its energy along that path, with r²SCAN's change to the finer mesh added, so it only estimates its own peak. The runs had no spin. r²SCAN's path was tested near its highest stress, and further back if it was unstable there. The test took the phonons by finite displacements (Phonopy), at the 16 wavevectors of a supercell of 32 atoms with 108 k-points, and long waves in every direction from the elastic constants under that stress. It misses instabilities at other wavevectors, and any that has healed by that strain. Wavevectors are in the conventional cell's reciprocal vectors. Gaps are those on the k-mesh. There is no spin–orbit coupling, zero-point motion or temperature.", "known_errors": "Values of this sort haven't been checked against measurements. In a sample of cases, a finer k-mesh with less smearing moved most peaks by under 1%, but several metals' by up to 7%. Where a curve pauses, the mesh can also decide whether that pause counts as the first peak, and so change the value severalfold. Single points in a second code, our DFT code, on the same structures gave most peak stresses within 2%, and all over 1 GPa within 6%. Where PBEsol's peak was estimated in the same way as HSE06's, as a test, it missed that functional's own by 1% at the median, but by over 10% in a few cases.", "peak_stress_GPa": {"r2SCAN": 47.8, "PBEsol": 46.6, "RPBE": 42.3, "HSE06": 50.0}, "agreement": "The methods span 7.7 GPa, or 16% of their mean size.", "strain_at_the_peak_percent": {"r2SCAN": 20.0, "PBEsol": 20.0, "RPBE": 20.0}, "how_the_path_ends": {"r2SCAN, PBEsol and RPBE": "The stress passes through a smooth peak."}, "earlier_instability": "In r²SCAN no tested phonon or long wave is clearly unstable at a strain of 16.0%, where the stress is 98% of its highest.", "peak_stress_over_modulus_under_this_load_r2SCAN": 0.077, "unstrained_crystal": {"space_group": "F-43m (216)", "conventional_cell_to_which_the_indices_refer": {"r2SCAN": {"a_ang": 4.355}, "PBEsol": {"a_ang": 4.359}, "RPBE": {"a_ang": 4.399}}, "modulus_under_this_load_from_the_elastic_constants_r2SCAN_GPa": 621, "the_same_from_a_parabola_through_the_path's_first_three_points_r2SCAN_GPa": 620, "structure_r2SCAN": {"cell_ang": [[-1.54, -0.889, 2.514], [1.54, -0.889, 2.514], [0.0, 1.778, 2.514]], "atoms_ang": ["Si 0.000 0.000 0.000", "C 0.000 0.000 1.886"]}}, "path_r2SCAN": {"columns": ["strain_percent", "stress_GPa", "energy_meV_per_atom", "volume_change_percent", "strain_along_z_percent", "the_Si–C_bond_that_stretches_most_ang", "gap_eV"], "rows": ["0.0 | 0.0 | 0.0 | 0.0 | 0.0 | 1.886 | 1.72", "0.8 | 4.79 | 2.5 | 1.5 | -0.1 | 1.898 | 1.67", "2.0 | 11.3 | 15.2 | 3.7 | -0.4 | 1.915 | 1.6", "4.0 | 20.8 | 57.9 | 7.4 | -0.7 | 1.946 | 1.49", "6.0 | 28.4 | 124.2 | 11.3 | -0.9 | 1.978 | 1.41", "8.0 | 34.5 | 210.2 | 15.2 | -1.2 | 2.011 | 1.34", "10.0 | 39.2 | 312.5 | 19.3 | -1.4 | 2.044 | 1.29", "12.0 | 42.7 | 427.9 | 23.3 | -1.7 | 2.077 | 1.26", "14.0 | 45.1 | 553.7 | 27.5 | -1.9 | 2.111 | 1.25", "16.0 | 46.7 | 687.4 | 31.8 | -2.1 | 2.145 | 1.26", "18.0 | 47.6 | 826.7 | 36.1 | -2.2 | 2.179 | 1.25", "20.0 | 47.8 | 969.7 | 40.5 | -2.4 | 2.213 | 0.98", "22.0 | 47.6 | 1114.9 | 45.0 | -2.6 | 2.247 | 0.72", "24.0 | 46.9 | 1260.7 | 49.5 | -2.8 | 2.282 | 0.44", "26.0 | 45.9 | 1406.0 | 54.0 | -3.0 | 2.316 | 0.18"]}, "tests_of_stability_r2SCAN": {"columns": ["strain_percent", "lowest_phonon", "stiffness_of_the_softest_long_wave_GPa"], "rows": ["16.0 | 6.78 THz at q = (0, 0.5, -0.5) | 60.7"]}, "path_PBEsol_strain_percent_and_stress_GPa": "0.0 0.03; 0.8 4.6; 2.0 10.9; 4.0 19.9; 6.0 27.3; 8.0 33.3; 10.0 37.9; 12.0 41.3; 14.0 43.8; 16.0 45.4; 18.0 46.3; 20.0 46.6; 22.0 46.3; 24.0 45.7; 26.0 44.8", "path_RPBE_strain_percent_and_stress_GPa": "0.0 0.0; 0.8 4.32; 2.0 10.2; 4.0 18.7; 6.0 25.5; 8.0 30.9; 10.0 35.1; 12.0 38.1; 14.0 40.3; 16.0 41.6; 18.0 42.2; 20.0 42.3; 22.0 42.0; 24.0 41.2", "at_the_highest_stress_r2SCAN": {"space_group": "R3m (160)", "stresses_xx_yy_zz_yz_xz_xy_GPa_tension_positive": [47.8, 47.8, 0.03, 0.0, 0.0, 0.0], "bonds_in_the_cell_with_their_lengths_unstrained_and_here_ang": ["3 Si–C: 1.89 to 2.21", "1 Si–C: 1.89 to 1.86"], "structure": {"cell_ang": [[-1.848, -1.067, 2.453], [1.848, -1.067, 2.453], [0.0, 2.133, 2.453]], "atoms_ang": ["Si 0.000 0.000 -0.012", "C 0.000 0.000 1.852"]}}, "gaps_there_on_HSE06's_mesh_eV": {"HSE06": 1.61, "r2SCAN": 1.11}, "run_times": ["r²SCAN relaxation of the crystal, in VASP (2 atoms): 84 s on 16 vCPUs (Intel Xeon).", "r²SCAN relaxations along the path, in VASP (2 atoms): 993 s on 16 vCPUs (AMD EPYC).", "HSE06 single point at the peak, in VASP (2 atoms): 52 s on 32 vCPUs (AMD EPYC).", "r²SCAN single point at the peak, in VASP (2 atoms): 11 s on 16 vCPUs (AMD EPYC).", "r²SCAN phonons and stiffness of the unstrained crystal, in VASP (32 atoms): 985 s on 32 vCPUs (AMD EPYC).", "r²SCAN phonons and stiffness of the strained crystal, in VASP (32 atoms): 2,066 s on 32 vCPUs (AMD EPYC).", "PBEsol relaxation of the crystal, in VASP (2 atoms): 13 s on 16 vCPUs (AMD EPYC).", "PBEsol relaxations along the path, in VASP (2 atoms): 340 s on 16 vCPUs (AMD EPYC).", "RPBE relaxation of the crystal, in VASP (2 atoms): 18 s on 16 vCPUs (AMD EPYC).", "RPBE relaxations along the path, in VASP (2 atoms): 360 s on 16 vCPUs (AMD EPYC)."]}